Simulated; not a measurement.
{"material": "I4₁/amd Sn(110) on Cmce LaOS(111)", "family": "metals on semiconductors and insulators", "design": {"substrate": "LaOS", "film": "Sn", "fit": 1}, "method": "One abrupt interface between two stoichiometric slabs in vacuum, at 0 K, with the film strained to the substrate. Indices are on the axes of each space group's standard setting. Each crystal was relaxed beforehand in r²SCAN+rVV10 in VASP. The learned potential PET-MAD ranked its faces and endings, and with D3 chose the arrangement, and but for magnetic metals and some other magnets set the film's thinning and inner displacements and each slab's far face, which DFT holds as they are. r²SCAN+rVV10 in our DFT code (PAW, 480 eV, dipole correction) relaxed up to 6 Å on each side of the interface, and the same atoms of each slab alone, for up to three pairs of endings. The values are those of the pair with the highest work of separation less the cost of its two cuts, which is the potential's less what the bare slabs gain in DFT. Band edges are those of the unstrained bulk crystals in HSE06, plus any spin–orbit shift from r²SCAN in VASP, lined up by the atoms' potentials in each slab's middle, and followed to the interface along any field there.", "check_against_measurements": {"summary": "The barriers were compared with published measurements on 249 pairs, whatever face was measured and with a pair's two barriers related by its measured gap, and were 0.45 eV off for electrons and 0.53 for holes (root mean square), with the largest misses on wide gaps. Their differences between two substrates under one metal beat predicting none, though for electrons only narrowly without the gaps of over 5 eV, but those between two metals on one substrate didn't: they were 0.44 eV off against 0.38, though 70% of those measured at 0.2 eV or more had the right sign. The works were compared with those of 62 pairs, mostly from liquid drops on ceramics or glass and then raised by 28% (the median by which the solid metals' calculated surface energies exceed their liquids' measured surface tensions), and were 0.76 J/m² too high on average, most of all on nitrides, SiC and diamond, and their differences were worse than predicting none (1.04 against 0.54 J/m²). The dipole is unchecked. Where two metals' barriers were calculated to differ by 0.65 eV or more, the measured difference was typically a third of that, so a ranking of metals is the calculation's, and may not hold in real contacts. The 25 electron barriers that were calculated at 0.6 eV or less, with 1.5 eV or more for holes, were 0.5 eV too low on average. About a fifth of the library was added after this comparison: most of its magnets, ordered alloys and semimetals, every crystal of over 24 atoms, and those with Pr, Nd or a noble gas. Eleven electron barriers with those metals, seven of them Cr's, were then 0.77 eV off, or 0.43 without Cr on BN, which was 2.2 eV too low. Three more were stopped unfinished.", "properties": {"electron barrier": {"bar": "missed, with an error in a change of substrate of 0.63 eV, against a bar of 0.40 and 1.31 for predicting no change", "least_change_taken_as_resolved": "0.65 eV"}, "hole barrier": {"bar": "missed, with an error in a change of substrate of 0.80 eV, against a bar of 0.40 and 1.71 for predicting no change", "least_change_taken_as_resolved": "0.8 eV"}}, "failed": {"a barrier's change between two metals on one substrate": "an error of 0.44 eV, against a bar of 0.40 and 0.38 for predicting no change", "work of separation": "an error in a change of 1.04 J/m², against a bar of 0.45 and 0.54 for predicting no change"}}, "known_limit": "Against measurements of liquid metals on crystals with a gap, this method's works of separation did worse than predicting no change. They are those of ideal, clean faces, and can be many times the measured ones, above all on diamond, SiC and nitrides. Our DFT code often warns that a k-mesh, which is shifted off Γ, lacks the crystal's symmetry. For 107 bulk crystals with that warning, the HSE06 gaps were within 0.1 eV of VASP's. Its effect on the slabs is untested.", "warnings": ["Nothing tests how far the two crystals would react in time, or whether this interface could be grown. Other faces, endings or oxygen contents can give very different values."], "caution": "Some of these results are doubtful; see the notes after them.", "substrate": {"formula": "LaOS", "space_group": "Cmce", "lattice_lengths_A": [13.189, 5.927, 5.923], "face": "(111)", "cells_in_the_ending": 1, "outer_planes_before_relaxing": "La₂, O₂S at 0.4 Å, S₂ at 1.4 Å, O₂S at 2.4 Å", "on_the_relaxed_bare_face": "each element's outermost atom lies at a depth of 0.0 Å for S, 0.6 Å for La and 0.8 Å for O", "hse06_gap_eV": 2.51, "r2scan_rvv10_gap_without_spin_orbit_coupling_eV": 1.82, "spin_orbit_coupling_included": true, "bare_ionisation_energy_eV": 3.66, "bare_electron_affinity_eV": 1.15}, "film": {"formula": "Sn", "space_group": "I4_1/amd", "lattice_lengths_A": [5.836, 5.836, 3.185], "face": "(110)", "cells_in_the_ending": 1, "outer_planes_before_relaxing": "Sn, Sn at 2.1 Å", "note": "The lattice lengths are the unstrained crystal's, and the bare levels the strained film's.", "bare_work_function_eV": 4.52}, "fit": "9 cells of Sn(110) on 2 of LaOS(111), with [001] along [11-2], in 116.0 Å² and 174 atoms; the film is strained by +0.9% and −2.9% in the plane and +0.8% along its normal", "values": {"electron_barrier_eV": 2.14, "hole_barrier_eV": 0.37, "work_of_separation_J_per_m2": 0.51, "shortest_distance_across_A": 2.68, "interface_dipole_eV": 1.23}, "standard_errors": {}, "definitions": {"electron_barrier_eV": "The substrate's conduction edge less the Fermi level.", "hole_barrier_eV": "The Fermi level less the substrate's valence edge.", "work_of_separation_J_per_m2": "The energy to part the interface into two relaxed slabs, with the film still strained.", "shortest_distance_across_A": "The shortest distance between an atom of the substrate and one of the film.", "interface_dipole_eV": "How far joining raises the film's levels against the substrate's, from where a common vacuum level puts them."}, "search": ["the learned potential PET-MAD, with D3's dispersion, relaxed 32 placings, and has a work of separation of 0.49 J/m² for this one", "LaOS ends, before relaxing and in one cell of its face, in La₂, O₂S at 0.4 Å, S₂ at 1.4 Å, O₂S at 2.4 Å", "Sn ends, before relaxing and in one cell of its face, in Sn, Sn at 2.1 Å"], "other_endings": [], "bonding": "shortest distance across 2.68 Å (Sn–S, the film's atom first); contacts within 1.17 times their covalent radii and 0.7 Å of both atoms' shortest: Sn–S 1.7 per nm² at 2.68–2.76 Å, Sn–La 6.0 per nm² at 3.47–3.79 Å", "structure": {"cell_A": [[4.8, 8.019, 0.0], [-9.66, 8.019, 0.0], [0.0, 0.0, 46.08]], "symbols": "La La O S O S S O S O La La La La O S O S S O S O La La La La O S O S S O S O La La La La O S O S S O S O La La La La O S O S S O S O La La La La O S O S S O S O La La La La O S O S S O S O La La La La O S O S S O S O La La La La O S O S S O S O La La La La O S O S S O S O La La Sn Sn Sn Sn Sn Sn Sn Sn Sn Sn Sn Sn Sn Sn Sn Sn Sn Sn Sn Sn Sn Sn Sn Sn Sn Sn Sn Sn Sn Sn Sn Sn Sn Sn Sn Sn Sn Sn Sn Sn Sn Sn Sn Sn Sn Sn Sn Sn Sn Sn Sn Sn Sn Sn", "substrate_atoms": 120, "positions_from_the_learned_potential_A": [[-5.36, 13.8, 7.63], [-4.13, 9.63, 7.64], [2.69, 7.4, 7.86], [-8.62, 8.36, 7.05], [-5.56, 11.46, 7.8], [0.32, 3.4, 8.78], [-0.28, 5.41, 8.79], [-6.1, 13.5, 9.76], [-8.54, 8.38, 9.14], [-4.91, 9.45, 9.79], [-6.54, 11.17, 9.96], [1.87, 7.13, 10.05], [-3.19, 10.0, 11.37], [-4.39, 13.99, 11.37], [-4.89, 11.69, 11.66], [0.86, 4.64, 11.68], [3.6, 7.65, 11.71], [0.24, 7.75, 12.68], [-7.59, 9.75, 12.68], [-3.69, 9.86, 13.65], [1.46, 4.83, 13.67], [-4.88, 13.83, 13.7], [3.09, 7.51, 14.03], [-5.35, 11.52, 14.03], [-0.78, 6.34, 15.32], [0.44, 2.33, 15.32], [-2.47, 8.04, 15.65], [-6.38, 9.02, 15.67], [-3.66, 12.01, 15.69], [-6.99, 12.12, 16.67], [2.07, 6.1, 16.67], [-1.26, 6.22, 17.65], [-5.77, 9.2, 17.67], [-0.02, 2.17, 17.69], [-4.14, 11.89, 18.02], [4.31, 7.88, 18.02], [-8.01, 10.71, 19.31], [0.44, 6.7, 19.31], [-0.04, 4.39, 19.64], [-6.38, 13.39, 19.67], [-8.46, 8.36, 19.69], [-4.56, 8.48, 20.66], [-5.16, 10.48, 20.66], [1.14, 2.56, 21.61], [-5.76, 13.59, 21.66], [-0.03, 6.53, 21.65], [-8.96, 8.23, 21.99], [-0.52, 4.23, 21.99], [1.66, 7.07, 23.31], [-6.79, 11.09, 23.31], [-7.26, 8.77, 23.54], [-3.85, 9.81, 24.14], [1.2, 4.73, 23.56], [-4.58, 12.81, 24.61], [-5.22, 14.81, 24.61], [0.75, 6.82, 25.45], [-3.45, 9.87, 26.22], [-7.61, 10.83, 25.47], [0.54, 4.53, 25.76], [-7.99, 8.59, 25.76], [-2.93, 5.78, 7.63], [-1.7, 1.61, 7.64], [-4.54, 7.4, 7.86], [-1.39, 8.36, 7.05], [-3.13, 3.44, 7.8], [-2.11, 11.42, 8.78], [-2.71, 13.43, 8.79], [-3.67, 5.48, 9.76], [-1.31, 8.38, 9.14], [2.32, 9.45, 9.79], [0.69, 11.17, 9.96], [-5.36, 7.13, 10.05], [-0.76, 1.98, 11.37], [-1.96, 5.97, 11.37], [-2.46, 3.67, 11.66], [-1.56, 12.66, 11.68], [-3.63, 7.65, 11.71], [-6.99, 7.75, 12.68], [-0.36, 9.75, 12.68], [-1.26, 1.84, 13.65], [-5.77, 4.83, 13.67], [-2.45, 5.81, 13.7], [-4.14, 7.51, 14.03], [-2.92, 3.5, 14.03], [-3.21, 14.36, 15.32], [-1.99, 10.35, 15.32], [4.76, 8.04, 15.65], [0.85, 9.02, 15.67], [-1.23, 3.99, 15.69], [-4.56, 4.1, 16.67], [-5.16, 6.1, 16.67], [-3.69, 14.24, 17.65], [1.46, 9.2, 17.67], [-2.45, 10.19, 17.69], [-1.71, 3.87, 18.02], [-2.92, 7.88, 18.02], [-0.78, 10.71, 19.31], [-6.79, 6.7, 19.31], [-2.47, 12.41, 19.64], [-3.95, 5.38, 19.67], [-1.23, 8.36, 19.69], [2.67, 8.48, 20.66], [-2.73, 2.46, 20.66], [-1.3, 10.58, 21.62], [-3.34, 5.57, 21.67], [-7.25, 6.54, 21.67], [-1.73, 8.22, 21.98], [-2.94, 12.26, 22.0], [-5.6, 7.06, 23.38], [0.44, 11.08, 23.3], [-0.01, 8.76, 23.5], [-1.39, 1.73, 23.99], [-1.24, 12.75, 23.6], [-2.16, 4.83, 24.6], [-2.78, 6.84, 24.58], [-6.53, 6.8, 25.49], [-1.11, 1.93, 26.11], [-0.38, 10.8, 25.43], [-1.86, 12.52, 25.82], [-0.7, 8.56, 25.74], [0.91, 8.38, 39.03], [-0.45, 10.15, 37.05], [1.7, 9.71, 34.89], [-1.58, 8.54, 32.8], [0.8, 8.36, 30.71], [-1.0, 9.83, 28.94], [-6.06, 12.84, 39.03], [2.24, 6.59, 37.05], [-5.27, 14.17, 34.89], [1.12, 4.99, 32.89], [-6.21, 12.9, 30.68], [1.67, 6.22, 28.74], [-0.69, 5.71, 39.03], [-2.05, 7.48, 37.05], [0.1, 7.04, 34.89], [-3.14, 5.85, 32.87], [-0.84, 5.72, 30.77], [-2.48, 7.02, 28.71], [-3.38, 9.28, 39.03], [-4.74, 11.04, 37.05], [-2.59, 10.6, 34.89], [-5.79, 9.45, 32.88], [-3.65, 9.34, 30.46], [-5.2, 10.66, 28.14], [-7.66, 10.17, 39.03], [0.64, 3.92, 37.05], [-6.87, 11.5, 34.89], [-0.44, 2.28, 32.8], [-7.71, 10.25, 30.77], [0.02, 3.41, 28.98], [-2.29, 3.04, 39.03], [-3.65, 4.81, 37.05], [-1.5, 4.37, 34.89], [0.01, 11.22, 32.86], [-2.55, 3.05, 30.6], [-4.2, 4.52, 28.6], [-4.98, 6.6, 39.03], [-6.34, 8.37, 37.05], [-4.19, 7.93, 34.89], [-7.41, 6.78, 32.86], [-5.01, 6.58, 30.68], [-6.78, 8.09, 28.92], [-4.46, 15.51, 39.03], [-0.96, 1.24, 37.05], [-8.47, 8.82, 34.89], [2.76, 7.63, 32.82], [-4.55, 15.58, 30.73], [3.31, 8.76, 28.58], [-1.78, 11.95, 39.03], [-3.14, 13.72, 37.05], [-5.79, 5.26, 34.89], [-4.24, 12.12, 32.85], [-1.94, 12.05, 30.68], [-3.8, 13.39, 28.77]], "relaxed_positions_A": [[-5.36, 13.8, 7.63], [-4.13, 9.63, 7.64], [2.69, 7.4, 7.86], [-8.62, 8.36, 7.05], [-5.56, 11.46, 7.8], [0.32, 3.4, 8.78], [-0.28, 5.41, 8.79], [-6.1, 13.5, 9.76], [-8.54, 8.38, 9.14], [-4.91, 9.45, 9.79], [-6.54, 11.17, 9.96], [1.87, 7.13, 10.05], [-3.19, 10.0, 11.37], [-4.39, 13.99, 11.37], [-4.89, 11.69, 11.66], [0.86, 4.64, 11.68], [3.6, 7.65, 11.71], [0.24, 7.75, 12.68], [-7.59, 9.75, 12.68], [-3.69, 9.86, 13.65], [1.46, 4.83, 13.67], [-4.88, 13.83, 13.7], [3.09, 7.51, 14.03], [-5.35, 11.52, 14.03], [-0.78, 6.34, 15.32], [0.44, 2.33, 15.32], [-2.47, 8.04, 15.65], [-6.38, 9.02, 15.67], [-3.66, 12.01, 15.69], [-6.99, 12.12, 16.67], [2.07, 6.1, 16.67], [-1.26, 6.22, 17.65], [-5.77, 9.2, 17.67], [-0.02, 2.17, 17.69], [-4.14, 11.89, 18.02], [4.31, 7.88, 18.02], [-8.01, 10.71, 19.31], [0.44, 6.7, 19.31], [-0.04, 4.39, 19.64], [-6.38, 13.39, 19.67], [-8.46, 8.36, 19.69], [-4.56, 8.48, 20.66], [-5.16, 10.48, 20.66], [1.14, 2.56, 21.63], [-5.78, 13.59, 21.66], [-0.03, 6.54, 21.66], [-8.96, 8.22, 21.99], [-0.53, 4.24, 21.99], [1.64, 7.06, 23.33], [-6.8, 11.08, 23.31], [-7.27, 8.76, 23.57], [-3.85, 9.79, 24.18], [1.19, 4.72, 23.59], [-4.59, 12.79, 24.63], [-5.23, 14.8, 24.62], [0.76, 6.82, 25.5], [-3.5, 9.82, 26.27], [-7.59, 10.82, 25.51], [0.56, 4.53, 25.78], [-7.98, 8.57, 25.77], [-2.93, 5.78, 7.63], [-1.7, 1.61, 7.64], [-4.54, 7.4, 7.86], [-1.39, 8.36, 7.05], [-3.13, 3.44, 7.8], [-2.11, 11.42, 8.78], [-2.71, 13.43, 8.79], [-3.67, 5.48, 9.76], [-1.31, 8.38, 9.14], [2.32, 9.45, 9.79], [0.69, 11.17, 9.96], [-5.36, 7.13, 10.05], [-0.76, 1.98, 11.37], [-1.96, 5.97, 11.37], [-2.46, 3.67, 11.66], [-1.56, 12.66, 11.68], [-3.63, 7.65, 11.71], [-6.99, 7.75, 12.68], [-0.36, 9.75, 12.68], [-1.26, 1.84, 13.65], [-5.77, 4.83, 13.67], [-2.45, 5.81, 13.7], [-4.14, 7.51, 14.03], [-2.92, 3.5, 14.03], [-3.21, 14.36, 15.32], [-1.99, 10.35, 15.32], [4.76, 8.04, 15.65], [0.85, 9.02, 15.67], [-1.23, 3.99, 15.69], [-4.56, 4.1, 16.67], [-5.16, 6.1, 16.67], [-3.69, 14.24, 17.65], [1.46, 9.2, 17.67], [-2.45, 10.19, 17.69], [-1.71, 3.87, 18.02], [-2.92, 7.88, 18.02], [-0.78, 10.71, 19.31], [-6.79, 6.7, 19.31], [-2.47, 12.41, 19.64], [-3.95, 5.38, 19.67], [-1.23, 8.36, 19.69], [2.67, 8.48, 20.66], [-2.73, 2.46, 20.66], [-1.31, 10.58, 21.63], [-3.35, 5.57, 21.66], [-7.26, 6.54, 21.67], [-1.72, 8.22, 21.98], [-2.95, 12.27, 22.0], [-5.6, 7.06, 23.37], [0.43, 11.08, 23.31], [-0.02, 8.76, 23.54], [-1.41, 1.71, 24.04], [-1.25, 12.75, 23.62], [-2.17, 4.82, 24.62], [-2.78, 6.83, 24.58], [-6.51, 6.8, 25.53], [-1.13, 1.95, 26.15], [-0.4, 10.8, 25.47], [-1.86, 12.53, 25.83], [-0.69, 8.56, 25.76], [0.9, 8.33, 39.05], [-0.47, 10.1, 37.07], [1.68, 9.66, 34.91], [-1.57, 8.51, 32.79], [0.81, 8.41, 30.8], [-1.0, 9.86, 29.02], [-6.08, 12.78, 39.05], [2.22, 6.53, 37.07], [-5.29, 14.11, 34.91], [1.11, 4.95, 32.91], [-6.22, 12.98, 30.77], [1.69, 6.24, 28.78], [-0.7, 5.65, 39.05], [-2.07, 7.42, 37.07], [0.08, 6.98, 34.91], [-3.1, 5.85, 32.89], [-0.82, 5.78, 30.76], [-2.53, 7.03, 28.7], [-3.39, 9.22, 39.05], [-4.75, 10.99, 37.07], [-2.6, 10.55, 34.91], [-5.72, 9.41, 32.87], [-3.77, 9.41, 30.33], [-5.38, 10.72, 27.95], [-7.68, 10.11, 39.05], [0.62, 3.86, 37.07], [-6.89, 11.44, 34.91], [-0.43, 2.21, 32.8], [-7.69, 10.31, 30.83], [0.02, 3.44, 29.03], [-2.3, 2.98, 39.05], [-3.67, 4.75, 37.07], [-1.52, 4.31, 34.91], [0.04, 11.19, 32.88], [-2.56, 3.07, 30.66], [-4.18, 4.45, 28.6], [-4.99, 6.55, 39.05], [-6.35, 8.31, 37.07], [-4.2, 7.87, 34.91], [-7.35, 6.74, 32.87], [-4.98, 6.57, 30.72], [-6.73, 8.11, 28.98], [-4.48, 15.46, 39.05], [-0.98, 1.19, 37.07], [-8.49, 8.76, 34.91], [2.82, 7.57, 32.81], [-4.48, 15.65, 30.74], [3.3, 8.77, 28.61], [-1.79, 11.89, 39.05], [-3.15, 13.66, 37.07], [-5.8, 5.2, 34.91], [-4.21, 12.09, 32.86], [-1.96, 12.11, 30.73], [-3.82, 13.43, 28.81]], "largest_force_eV_per_A": 0.034}, "notes_on_the_results": {"warnings": ["In the joined cell, through much of the slab of Sn, some distances between neighbours have changed by about 0.3 Å beyond any strain, so it may no longer have the structure that is named."]}, "run_times": ["structure search with the learned potential PET-MAD and D3 (174 atoms): 310 s on 16 vCPUs (AMD EPYC).", "r²SCAN+rVV10 potentials and edges of a bulk crystal in our DFT code (12 atoms): 8 s on 16 vCPUs (AMD EPYC).", "HSE06 band edges of a bulk crystal in our DFT code (12 atoms): 12 s on 16 vCPUs (AMD EPYC).", "r²SCAN+rVV10 relaxation of a slab in our DFT code, 3 runs (54 to 174 atoms): 42 to 437 s each on 16 vCPUs (AMD EPYC, Intel Xeon).", "r²SCAN+rVV10 single point of a slab in our DFT code (174 atoms): 423 s on 60 vCPUs (Intel Xeon).", "r²SCAN+rVV10 single point of a slab in our DFT code, 2 runs (54 to 120 atoms): 98 to 243 s each on 16 vCPUs (Intel Xeon)."]}